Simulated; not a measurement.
{"property": "ideal tensile strength", "host": "ZrSi2", "host_structure": "C49", "load": "tension along [1 0 0]", "series": ["Ideal strengths of C49 ZrSi2", "The ideal strength of C49 crystals in tension along [1 0 0]"], "definition": "The crystal is stretched along [1 0 0], which is z, with its atoms and the other five stresses relaxed. The x axis is along [0 1 0]. The ideal strength is the first peak of the true stress against the engineering strain, along a path that keeps the cell's periodicity and the symmetry that the load leaves. It is an upper bound for a crystal with no defects, and real ones usually fail far below it.", "method": "r²SCAN, PBEsol and RPBE each relaxed the crystal and followed its own path, in VASP 6.6.1 (a patched build), in a cell of 6 atoms with 1,280 k-points and Methfessel–Paxton smearing of 0.2 eV. All values are from plane waves to 600 eV and the PAW datasets Zr_sv_GW and Si. Stresses were corrected for the basis's Pulay stress. An optimiser of ours relaxed whatever the load's symmetry leaves free, until what was left should change the stress by about 1% or 0.02 GPa, though a point, even the peak, can be some 6% high where the crystal is about to give way. The highest point was then nudged, within that symmetry, and relaxed again more tightly. A fall of under 2% or 0.12 GPa isn't counted as a peak. The peak is the highest calculated point, so its strain can be off by half a step, and its stress can be about 2% low. The runs had no spin, and at the highest stress a start from parallel moments found no lower state. r²SCAN's path was tested near its highest stress, and further back if it was unstable there. The test took the phonons by finite displacements (Phonopy), at the 6 wavevectors of a supercell of 36 atoms with 64 k-points, and long waves in every direction from the elastic constants under that stress. It misses instabilities at other wavevectors, and any that has healed by that strain. Wavevectors are in the conventional cell's reciprocal vectors. A long wave's stiffness isn't given where a phonon at Γ is imaginary. There is no spin–orbit coupling, zero-point motion or temperature.", "known_errors": "On the cases calculated so far, the main method missed its check against published measurements, most of them taken from abstracts or at second hand: the limit in tension should be at least the strength of the best whiskers, nanowires and sheets, and was 2.4 times that at the median of 31 axes. But it was over 10% below in 5, mostly fcc metals along [1 1 0], whose measurements are themselves doubtful. Over all, the order was right in 84% of the pairs whose measurements differ by over 30%. In a sample of cases, a finer k-mesh with less smearing moved most peaks by under 1%, but several metals' by up to 7%. Where a curve pauses, the mesh can also decide whether that pause counts as the first peak, and so change the value severalfold. Single points in a second code, our DFT code, on the same structures gave most peak stresses within 2%, and all over 1 GPa within 6%. A metal's first slope is less certain than its peak. ", "peak_stress_GPa": {"r2SCAN": 25.0, "PBEsol": 23.1, "RPBE": 22.0}, "agreement": "The methods span 3 GPa, or 13% of their mean size.", "strain_at_the_peak_percent": {"r2SCAN": 22.5, "PBEsol": 20.0, "RPBE": 22.5}, "how_the_path_ends": {"r2SCAN, PBEsol and RPBE": "The stress passes through a smooth peak."}, "earlier_instability": "In r²SCAN the path becomes unstable at about 9.5% strain and 15.8 GPa, which is 63% of its highest stress, by a soft phonon at Γ. Beyond that the crystal would leave this path. It may fail there, or turn into a less symmetric form that carries more, which wasn't followed.", "peak_stress_over_modulus_under_this_load_r2SCAN": 0.122, "unstrained_crystal": {"space_group": "Cmcm (63)", "conventional_cell_to_which_the_indices_refer": {"r2SCAN": {"a_ang": 3.686, "b_ang": 14.869, "c_ang": 3.666}, "PBEsol": {"a_ang": 3.675, "b_ang": 14.573, "c_ang": 3.659}, "RPBE": {"a_ang": 3.721, "b_ang": 14.893, "c_ang": 3.695}}, "modulus_under_this_load_from_the_elastic_constants_r2SCAN_GPa": 205, "the_same_from_a_parabola_through_the_path's_first_three_points_r2SCAN_GPa": 205, "structure_r2SCAN": {"cell_ang": [[-7.434, 0.0, 1.843], [7.434, 0.0, 1.843], [0.0, 3.666, 0.0]], "atoms_ang": ["Zr -5.859 0.917 1.843", "Zr 5.859 2.750 1.843", "Si 3.714 0.917 1.843", "Si -3.714 2.750 1.843", "Si -0.767 0.917 1.843", "Si 0.767 2.750 1.843"]}}, "path_r2SCAN": {"columns": ["strain_percent", "stress_GPa", "energy_meV_per_atom", "volume_change_percent", "strain_along_x_percent", "strain_along_y_percent", "the_Si–Si_bond_that_stretches_most_ang"], "rows": ["0.0 | 0.0 | 0.0 | 0.0 | 0.0 | 0.0 | 2.6", "1.0 | 2.0 | 1.0 | 0.4 | -0.3 | -0.2 | 2.61", "2.5 | 4.82 | 6.4 | 1.1 | -0.8 | -0.5 | 2.626", "5.0 | 9.22 | 24.5 | 2.3 | -1.6 | -1.1 | 2.653", "7.5 | 13.2 | 53.0 | 3.5 | -2.1 | -1.7 | 2.679", "10.0 | 16.5 | 90.2 | 4.8 | -2.6 | -2.2 | 2.707", "12.5 | 19.3 | 134.5 | 5.9 | -3.2 | -2.8 | 2.735", "15.0 | 21.5 | 184.5 | 7.0 | -3.8 | -3.3 | 2.764", "17.5 | 23.2 | 238.6 | 7.9 | -4.4 | -3.9 | 2.793", "20.0 | 24.4 | 295.5 | 8.7 | -5.3 | -4.4 | 2.824", "22.5 | 25.0 | 353.7 | 9.3 | -6.5 | -4.6 | 2.858", "25.0 | 24.3 | 410.9 | 8.8 | -8.6 | -4.8 | 2.894"]}, "tests_of_stability_r2SCAN": {"columns": ["strain_percent", "lowest_phonon", "stiffness_of_the_softest_long_wave_GPa"], "rows": ["7.5 | 2.80 THz at Γ | 64.2", "10.0 | 1.42i THz at Γ | –", "12.5 | 3.73i THz at Γ | –", "20.0 | 6.95i THz at Γ | –"]}, "path_PBEsol_strain_percent_and_stress_GPa": "0.0 0.0; 1.0 1.94; 2.5 4.69; 5.0 9.04; 7.5 12.9; 10.0 16.1; 12.5 18.7; 15.0 20.8; 17.5 22.4; 20.0 23.1; 22.5 22.6; 25.0 21.3", "path_RPBE_strain_percent_and_stress_GPa": "0.0 0.0; 1.0 1.77; 2.5 4.29; 5.0 8.23; 7.5 11.7; 10.0 14.6; 12.5 17.0; 15.0 19.0; 17.5 20.5; 20.0 21.7; 22.5 22.0; 23.8 21.8; 25.0 21.0", "at_the_highest_stress_r2SCAN": {"space_group": "Cmcm (63)", "stresses_xx_yy_zz_yz_xz_xy_GPa_tension_positive": [0.0, -0.01, 25.0, 0.0, 0.0, 0.0], "bonds_in_the_cell_with_their_lengths_unstrained_and_here_ang": ["4 Si–Si: 2.60 to 2.86", "4 Zr–Si: 2.82 to 3.03", "8 Zr–Si: 2.72 to 2.91", "4 Zr–Si: 2.98 to 3.17", "2 Si–Si: 2.39 to 2.41", "4 Zr–Si: 2.82 to 2.76"], "structure": {"cell_ang": [[-6.954, 0.0, 2.258], [6.954, 0.0, 2.258], [0.0, 3.496, 0.0]], "atoms_ang": ["Zr -5.552 0.874 2.258", "Zr 5.552 2.622 2.258", "Si 3.421 0.874 2.258", "Si -3.421 2.622 2.258", "Si -0.829 0.874 2.258", "Si 0.829 2.622 2.258"]}}, "run_times": ["r²SCAN relaxation of the crystal, in VASP (6 atoms): 765 s on 32 vCPUs (AMD EPYC).", "r²SCAN relaxations along the path, in VASP (6 atoms): 1,289 s on 32 vCPUs (AMD EPYC).", "r²SCAN single point at the peak, and a trial of moments, in VASP (6 atoms): 344 s on 32 vCPUs (AMD EPYC).", "r²SCAN phonons and stiffness of the unstrained crystal, in VASP (36 atoms): 3,311 s on 32 vCPUs (AMD EPYC).", "r²SCAN phonons and stiffness of the strained crystal, in VASP, 4 runs (36 atoms): 4,359 to 6,021 s each on 32 vCPUs (AMD EPYC).", "PBEsol relaxation of the crystal, in VASP (6 atoms): 126 s on 32 vCPUs (AMD EPYC).", "PBEsol relaxations along the path, in VASP (6 atoms): 703 s on 32 vCPUs (AMD EPYC).", "RPBE relaxation of the crystal, in VASP (6 atoms): 206 s on 32 vCPUs (AMD EPYC).", "RPBE relaxations along the path, in VASP (6 atoms): 800 s on 32 vCPUs (AMD EPYC)."]}